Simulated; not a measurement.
{"formula": "Ag2SiTe3", "space_group": "Cc", "property": "surface energy and band edges", "of": {"face": "(0 0 1)", "terminations": ["Ag, with AgSi at 0.29 Å beneath it as cut", "Te, with Te at 0.19 Å and Te at 0.45 Å beneath it as cut"]}, "method": {"name": "r²SCAN+rVV10 on a slab", "program": "dft"}, "notes": ["The cut breaks 4.0 Ag–Te (2.75 to 2.76 Å) and 2.0 Si–Te (2.62 Å) bonds per nm², for the two new faces together.", "The slab's two sides differ, so its energy and stress are their means, and any pair of numbers is in the order of the terminations.", "The slab is bare and stoichiometric. A learned potential (PET-OMat) chose its cut.", "The values leave out spin–orbit coupling.", "The remaining notes are on the crystal's structure and ground state.", "r²SCAN+rVV10 puts Cu's and Ag's filled d levels too high, so such a compound's gap is typically 0.6 to 1.1 eV too narrow, and can close.", "With spin–orbit coupling a gap in r²SCAN+rVV10 is usually too narrow, so it needn't be nearer the real one than the gap without."], "caution": "Some of these results are doubtful; see the notes after them.", "values": {"mean_surface_energy_J_per_m2": null, "ionisation_energy_eV": null, "electron_affinity_eV": null}, "structure": {"cell": {"a": 7.431, "b": 13.48, "c": 7.399, "beta": 105.87}, "sites": [["Ag", "4a", 0, 0.0958, 0], ["Ag", "4a", 0.0325, 0.2654, 0.5385], ["Si", "4a", 0.0421, 0.42, 0.0421], ["Te", "4a", 0.3884, 0.4161, 0.1143], ["Te", "4a", 0.3988, 0.0695, 0.1777], ["Te", "4a", 0.4135, 0.2321, 0.6507]], "relaxed_in": "r²SCAN+rVV10", "starting_structure": "a guess, made by putting other elements into another crystal's structure, and relaxing or resizing it with learned potentials", "slab": {"atoms": 36, "thickness_A": 21.4, "surface_cell": {"a": 7.43, "b": 7.7, "gamma": 61.1}}}, "ground_state": {"method": "r²SCAN+rVV10", "program": "dft", "energy_above_hull_meV_per_atom": 21, "magnetic_order": "none"}, "notes_on_the_results": {"notes": ["As cut, the slab has an electric field inside, from a polar cut or from charge that passes between its sides, and it wasn't relaxed. Another termination of this face needn't have one. Such a field tilts a slab's levels, and makes its energy depend on its thickness. So its figures are unreliable, and none is given as a value.", "The remaining notes are on the crystal's structure and ground state.", "Another structure of this formula, one built by analogy with a form of Ag₂SiS₃, in space group P2_1/c, lies 6 meV per atom below the crystal."], "on_the_method": {"known_error": "None applies, since it gives no value."}}, "run_times": {"this_property": ["The learned potential PET-OMat, first guess at the structure, which DFT may not use (12 atoms): 12 s on 4 vCPUs (Intel Xeon).", "The learned potential PET-OMat, screening and relaxations of candidate slabs, 5 runs (at most 128 atoms): from 61 s (1 face) to 8.2 min (14 faces) on 16 vCPUs, summing to 15 min.", "r²SCAN+rVV10 single point, 31 runs: from 14 s (24 atoms, 6 k-points, cell with vacuum) to 5.6 min (60 atoms, 48 k-points, cell with vacuum) on 16 vCPUs (AMD EPYC), summing to 51 min.", "r²SCAN+rVV10 single point, 3 runs (12 atoms): from 28 s to 40 s (both of those: 80 k-points) on 4 vCPUs (AMD EPYC), summing to 1.8 min.", "r²SCAN+rVV10 relaxation in a fixed cell, 8 runs (cell with vacuum): from 54 s (24 atoms, 9 k-points, 9 steps) to 4.3 min (60 atoms, 20 k-points, 6 steps) on 16 vCPUs (AMD EPYC), summing to 15 min.", "r²SCAN+rVV10 single point with band energies, 3 runs (cell with vacuum): from 77 s (36 atoms, 16 k-points, bands at 20 k-points) to 4.7 min (60 atoms, 48 k-points, bands at 17 k-points) on 16 vCPUs (AMD EPYC), summing to 7.3 min.", "r²SCAN+rVV10 single point with band energies, 2 runs (12 atoms, bands at 1 k-point): 19 s (45 k-points) and 24 s (4×4×4 k-mesh) on 4 vCPUs (AMD EPYC).", "HSE06 single point with band energies (12 atoms, 45 k-points, bands at 4 k-points): 71 s on 16 vCPUs (AMD EPYC).", "HSE06 single point, 2 runs: 3.1 min (12 atoms, 45 k-points) and 12 min (24 atoms, 6 k-points, cell with vacuum) on 16 vCPUs (AMD EPYC).", "Together these used 28 vCPU-hours.", "These runs were for 10 cuts of its faces together."]}}